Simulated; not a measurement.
{"series": "Adsorption of RuCp2 on monoclinic HfO₂(-111)", "what_changes": "how the surface is ended", "about": "These values are gathered from the members' own records, and the series may have further members that aren't given here. A pair of members is compared in the methods that have both. The methods disagree on it if two put it in opposite orders, each by more than any stated margin, and it's otherwise too close to tell if one is within that margin. Signs are counted likewise. A percentage is null where the mean size is within the margin. Agreement between methods doesn't show that they're right.", "quantities": [{"quantity": "adsorption energy, in eV", "methods_and_checks": ["Plane-wave PAW DFT, with one adsorbate in a periodic slab's cell. A learned potential proposed the poses, r²SCAN+rVV10 relaxed the best, and the other functionals took its lowest structure, which they relaxed again on metals and left as it was elsewhere, so another form may be lower in them. Each value is for the lowest structure found in which the adsorbate stays whole, counted from the clean slab and the free adsorbate, and is negative for binding. A member that reacted in every start, or in effect in its lowest structure, is missing. Reactions weren't searched for and no barrier was calculated, so a member with no remark on a lower product may be only metastable too. Members can also differ in their cell, as each one's coverage shows, and unlike surfaces in their slab's thickness and in how fully they're ended."], "members": [{"member": "bare monoclinic HfO₂(-111)", "note": "0.8 per nm²; C partly bonded to the surface's Hf at 3.06 Å; its class is unchecked against measurements", "r²SCAN+rVV10": -0.94, "rev-vdW-DF2": -0.72, "RPBE-D3": -0.76, "HSE06-D3": -1.04, "ωB97M-V": -1.02}, {"member": "chlorinated monoclinic HfO₂(-111), with 2.3 terminal Cl and 6.9 bridging Cl per nm²", "note": "0.8 per nm²; no bond to the surface; its class is unchecked against measurements", "r²SCAN+rVV10": -0.5, "rev-vdW-DF2": -0.43, "RPBE-D3": -0.44, "HSE06-D3": -0.59, "ωB97M-V": -0.57}, {"member": "fluorinated monoclinic HfO₂(-111), with 18.3 F per nm²", "note": "0.8 per nm²; no bond to the surface; counted from a metastable form of the clean slab; its class is unchecked against measurements", "r²SCAN+rVV10": -0.63, "rev-vdW-DF2": -0.45, "RPBE-D3": -0.46, "HSE06-D3": -0.68, "ωB97M-V": -0.67}, {"member": "hydroxylated monoclinic HfO₂(-111), with 2.3 terminal OH and 2.3 bridging OH per nm²", "note": "0.8 per nm²; C bonded to the surface's Hf at 2.86 Å; its class is unchecked against measurements", "r²SCAN+rVV10": -0.82, "rev-vdW-DF2": -0.6, "RPBE-D3": -0.66, "HSE06-D3": -0.9, "ωB97M-V": -0.85}, {"member": "hydroxylated monoclinic HfO₂(-111), with 2.3 terminal OH, 2.3 bridging OH and 2.3 H₂O per nm²", "note": "0.8 per nm²; no bond to the surface; its class is unchecked against measurements", "r²SCAN+rVV10": -0.81, "rev-vdW-DF2": -0.6, "RPBE-D3": -0.78, "HSE06-D3": -0.92, "ωB97M-V": -0.85}], "agreement": {"margin": 0.05, "all methods": {"on_each_member's_sign": {"agree": 5, "disagree": 0}, "on_each_pair's_order": {"agree": 7, "disagree": 0, "too_close_to_tell": 3}}, "rev-vdW-DF2 against r²SCAN+rVV10": {"on_each_member's_sign": {"agree": 5, "disagree": 0}, "on_each_pair's_order": {"agree": 8, "disagree": 0, "too_close_to_tell": 2}, "mean_difference": 0.18, "mean_absolute_difference_as_percent_of_the_mean_size": 24.3, "mean_absolute_difference_in_changes_between_members_as_percent_of_their_mean_size": 31.8}, "RPBE-D3 against r²SCAN+rVV10": {"on_each_member's_sign": {"agree": 5, "disagree": 0}, "on_each_pair's_order": {"agree": 7, "disagree": 0, "too_close_to_tell": 3}, "mean_difference": 0.12, "mean_absolute_difference_as_percent_of_the_mean_size": 16.2, "mean_absolute_difference_in_changes_between_members_as_percent_of_their_mean_size": 38.3}, "HSE06-D3 against r²SCAN+rVV10": {"on_each_member's_sign": {"agree": 5, "disagree": 0}, "on_each_pair's_order": {"agree": 9, "disagree": 0, "too_close_to_tell": 1}, "mean_difference": -0.086, "mean_absolute_difference_as_percent_of_the_mean_size": 11.6, "mean_absolute_difference_in_changes_between_members_as_percent_of_their_mean_size": 13.1}, "ωB97M-V against r²SCAN+rVV10": {"on_each_member's_sign": {"agree": 5, "disagree": 0}, "on_each_pair's_order": {"agree": 9, "disagree": 0, "too_close_to_tell": 1}, "mean_difference": -0.052, "mean_absolute_difference_as_percent_of_the_mean_size": 7.0, "mean_absolute_difference_in_changes_between_members_as_percent_of_their_mean_size": 12.1}}}]}